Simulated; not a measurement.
{"formula": "CuRu2O6", "space_group": "P4_2/mnm", "property": "band gap", "method": {"name": "HSE06, without phonons or spin–orbit coupling", "program": "dft", "known_error": "In our tests on 44 magnetic insulators of 3d metals, HSE06 missed the measured gap, mostly an edge of absorption, by 0.7 eV on average, and was usually too wide."}, "notes": ["The least direct gap is taken within one spin.", "Whether the gap is direct is judged in the zone of the magnetic cell, which is twice as large as the crystal's primitive cell and folds its bands.", "The remaining notes are on the crystal's structure and ground state.", "Without a U, r²SCAN can turn an insulating oxide or halide with moments into a metal.", "r²SCAN can give a metal moments that are too large, or that the real one lacks, and can choose the wrong order."], "caution": "Some of these results are doubtful; see the notes after them.", "structure": {"cell": {"a": 4.546, "c": 9.036}, "sites": [["Cu", "2a", 0, 0, 0], ["Ru", "4e", 0, 0, 0.3313], ["O", "4f", 0.3133, 0.3133, 0], ["O", "8j", 0.3011, 0.3011, 0.3286]], "relaxed_in": "r²SCAN", "starting_structure": "a guess, made by putting other elements into another crystal's structure, and relaxing or resizing it with learned potentials"}, "values": {"band_gap_eV": 0.91, "gap_type": "indirect", "least_direct_gap_eV": 1.01}, "ground_state": {"method": "r²SCAN", "program": "dft", "energy_above_hull_meV_per_atom": 0, "band_gap_eV": 0.0, "magnetic_order": "ferrimagnetic"}, "notes_on_the_results": {"notes": ["Both edges belong to the minority spin.", "HSE06 can hold up moments and open a false gap in a compound of a 4d or 5d metal that is really a metal, as many ruthenates and molybdates are.", "The structure was relaxed as a metal's, since r²SCAN leaves it no gap.", "The remaining notes are on the crystal's structure and ground state.", "In its magnetic order, a distortion shifts atoms by up to 0.01 Å, which is averaged out in the structure that is given.", "The ground state leaves out spin–orbit coupling, which is strong on Ru, and can change or remove the moments, and with them the order and any gap."]}, "run_times": {"this_property": ["HSE06 single point with band energies (36 atoms, 75 k-points, bands at 11 k-points, spin-polarised): 5.6 min on 32 vCPUs (AMD EPYC).", "PBEsol+U single point, 6 runs (36 atoms, 9 k-points, spin-polarised): 19 to 28 s each on 4 vCPUs (AMD EPYC), summing to 2.4 min.", "PBEsol+U search for the lowest filling of the orbitals (36 atoms, 9 k-points, spin-polarised, light settings): 8.9 min on 4 vCPUs (AMD EPYC).", "HSE06 single point with band energies (36 atoms, 75 k-points, bands at 11 k-points, spin-polarised): 16 min on 32 vCPUs (AMD EPYC).", "Together these used 12 vCPU-hours."]}}